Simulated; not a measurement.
{"film": "amorphous In–Ga–Zn oxide (In:Ga:Zn = 3:1:1)", "defect": "one H in an oxygen vacancy", "series": "Single H atoms in oxygen vacancies in amorphous In–Ga–Zn oxide (In:Ga:Zn = 3:1:1), from site to site", "method": "Plane-wave PAW DFT in our DFT code, at the one k-point (¼, ¼, ¼) and at the film's own fixed lattice. r²SCAN found the structures, with the middle of a smooth cutoff at 330 eV in the searches and then at 540 eV. HSE06, DD-PBE0 and HISS are single points at those structures, at 510 eV. DD-PBE0 has 1/ε∞ = 0.26 of exact exchange, by the film's calculated ε∞, and HISS is a double range-separated hybrid. An even number of electrons was relaxed without spin, and then tested for a lower magnetic state in r²SCAN, but in the hybrids only at saddles with a narrow gap. \"HSE06, relaxed\" is no single point, but has each structure converged again in HSE06. At each charge DFT relaxed starting structures about the site, and for a full shell that stayed there a learned potential proposed more. The lowest form at the site was taken, which needn't be the lowest in the cell. Where hops were searched, it then settled, step by step, into any lower minimum that it reaches with its electrons kept, either over less than 0.2 eV or, if that minimum is no hop away, by a way no higher than its lowest hop. Values are for the settled form unless they say otherwise. Only forms with the H on metal were searched, and a hydroxyl beside trapped electrons may lie lower. Further electrons count as the defect's if a metal within 4.2 Å of the H has a good share of them, so their trap may be a new bond beside it. Some starts at −1 moved metals or an O by 1 to 3 Å to make room for one, and how fast such a form arises is unknown. The learned potential followed up only the first round of those starts, and only where that gave a new or lower form. A hop moves an O or H by over 1.5 Å to another site, or changes what an H is bonded to. It keeps any trapped electrons at every minimum and saddle on its way, and in r²SCAN has a barrier back of at least 0.15 eV. Its barrier is r²SCAN's highest saddle over the start, with no zero-point energy or correction for images. Where it has several, those within 0.1 eV of that one were tested too, and some lower ones, as where its prefactor is large. Its rate adds the waiting time over any of them that lengthens the wait by a quarter or more in some method. An untested one may still be the slowest. A rate is along that one way, and counts no time in any minimum but the start. A hop's end may fall further. A single hop may be undone, so these aren't the activation energies of diffusion. Climbing-image nudged elastic bands (NEBs) ran towards the likeliest neighbouring minima. A saddle was sought at each hump, and any that converged was relaxed down both sides, until saddles, or NEBs with no hump, joined the two ends, or a few rounds had run. The lowest hops found are given, with each sort of end in turn. Rates are from harmonic transition-state theory with quantum modes and no thermal expansion, times Skodje and Truhlar's tunnelling factor for a parabolic barrier. A prefactor is one saddle's rate divided by exp(−barrier/kT), so it includes the zero-point energy, which the barrier leaves out. Every method's rate has r²SCAN's prefactor, in which any other mode within 15 cm⁻¹ of zero counts as 15. The modes are the whole cell's, at the lower cutoff. Structures and charges are r²SCAN's. In, Ga and Zn count as bonded to O within 2.65, 2.35 and 2.5 Å, and to H within 2.45, 2.2 and 2.25. A bond to O is broken or made if it passes that by 0.15 Å on both sides. Coordinates are in Å from the O, the vacant site, the H or the middle of two H.", "film's_making": "The film is modelled by 8 cubic, periodic and stoichiometric cells of 168 atoms, with no surface and no hydrogen of their own. A learned potential cooled each from a melt, at 10 K/ps from 1,900 to 700 K, at no pressure. r²SCAN relaxed the cells to zero pressure, though a cube keeps a shear stress of about 1 GPa, and aged them: it put a vacancy (neutral, and +2) or a proton at each O, or a hydride beside each metal atom, relaxed, undid that and relaxed again, and kept any form that was over 0.04 eV lower with no O–O or metal–metal bond. A wider search can still find lower ones. A sputtered or ALD film isn't made so, and its structure may differ.", "known_errors": "At 34 sites r²SCAN's search was repeated with twice the effort and another seed. Of their 50 lowest barriers, 37 stayed within 0.05 eV. The rest moved by a median of 24%, and three several-fold, mostly as the defect began in another form. At the full cutoff and with opposite finite differences, 12 hops' r²SCAN prefactors moved by 0.08 of a decade (root mean square; 20%), but the harmonic approximation itself wasn't tested. Converged again in cells eight times as large, in r²SCAN at the lower cutoff, 61 barriers moved by 0.10 eV (root mean square; 12% of their mean), and most where the defect rearranges the film widely. Nine more had saddles whose filled level lay over r²SCAN's conduction edge or within 0.3 eV of it, and at least four of those ionised. Even with their electrons kept at the defect, the nine fell by 25% on average (17% in HSE06 at those structures), and two by over 75%. At the same structures, 31 r²SCAN barriers differed in VASP by 0.05 eV (root mean square; 6%). Against the RPA at the same structures, 36 barriers of defects with H were on average 12% lower in r²SCAN, and 7 to 8% in HSE06 and DD-PBE0, while HISS's scattered by 12%. For 24 of bare vacancies, the root mean square difference was 5% in HSE06 and DD-PBE0, 10% in r²SCAN and 14% in HISS.", "lab_check": "We found no measured barrier or rate that is known to be this defect's, so these values are unchecked. Models of films' anneals and transistors' drift that were built on like calculations have missed their tests against measurements.", "cell": {"atoms": "In42 Ga14 Zn14 O98", "side_Å": 12.97, "film's_density_g/cm³": 6.27}, "site": "cell 8, site 148 (InGa2), an O that was chosen at random, apart from its cell's others", "charges": [{"charge": "+1", "start": {"vacant_O_site_in_the_perfect_film": {"its_metals_(and_how_many_O_each_has)": "Ga at 1.85 Å (5 O), Ga at 1.95 Å (6 O), In at 2.16 Å (5 O)", "Bader_charge_e": -1.3, "electron's_potential_energy_over_the_mean_at_O_eV": 0.75}, "hydrogen_is": "H on metal", "hydrogen": [{"nearest_O_Å": 2.614, "its_metals": "Ga at 1.58 Å (4 O)", "Bader_charge_e": -0.41}]}, "search": "36 relaxations at neighbouring places, 9 NEBs and 12 saddles", "ionising": "It can give electrons to the conduction band, as it becomes a hydroxyl. In r²SCAN the lowest such way found has its top 0.91 eV over the start. That is only an upper bound, and has no rate, since the band lies well over its true edge at this k-point. That way is lower than any hop that was found at this charge, so in r²SCAN it would probably ionise first.", "hops": [{"hop": "H moves among the metals", "saddles_on_the_way": 1, "H_moves_Å": [3.35], "film's_change": {"furthest_move": "O by 1.16 Å", "move_over_0.5_Å": "3 O", "bonds_broken": "2 Zn–O"}, "saddle": {"its_unstable_mode_moves_most": "H", "hydrogen": [{"nearest_O_Å": 2.392, "its_metals": "Zn at 1.73 Å (4 O), In at 1.91 Å (5 O)", "Bader_charge_e": -0.41}], "atoms_within_3.5_Å_of_the_moving_H_xyz": "H 0.00 0.00 0.00; Zn -1.10 -1.27 -0.39; In 1.73 0.00 -0.81; O 0.33 -1.49 -1.84; O 2.01 0.84 1.10; O -0.96 2.24 0.56; O -2.22 -0.63 1.04; In -1.00 -0.65 2.67; In 0.74 2.26 1.93; O 0.50 -1.99 2.57; O -1.74 1.05 -2.62; O 2.78 -1.80 -0.22; In -2.95 1.28 0.84; O 2.42 1.95 -1.53; O -1.21 -3.26 0.08", "imaginary_wavenumber_cm⁻¹": 130}, "end": {"hydrogen_is": "H on metal", "hydrogen": [{"nearest_O_Å": 2.497, "its_metals": "Zn at 1.70 Å (4 O), In at 1.96 Å (4 O)", "Bader_charge_e": -0.43}]}, "end_over_the_start_eV": {"r²SCAN": 0.78, "HSE06": 0.79, "DD-PBE0": 0.79, "HISS": 0.83, "HSE06, relaxed": 0.78}, "barrier_eV": {"r²SCAN": 1.01, "HSE06": 1.0, "DD-PBE0": 1.01, "HISS": 1.03, "HSE06, relaxed": 1.0}, "barrier's_range_across_methods": {"eV": 0.03, "percent_of_their_mean": 2}, "zero-point_change_eV": 0.0, "rates": {"100 °C": {"prefactor_THz": 12.0, "log10_of_the_rate_per_second": {"r²SCAN": -0.6, "HSE06": -0.4, "DD-PBE0": -0.5, "HISS": -0.8, "HSE06, relaxed": -0.4}, "range_in_decades": 0.3, "H's_rate_over_D's": 1.2}, "250 °C": {"prefactor_THz": 13.0, "log10_of_the_rate_per_second": {"r²SCAN": 3.4, "HSE06": 3.5, "DD-PBE0": 3.4, "HISS": 3.2, "HSE06, relaxed": 3.5}, "range_in_decades": 0.2, "H's_rate_over_D's": 1.2}, "400 °C": {"prefactor_THz": 14.0, "log10_of_the_rate_per_second": {"r²SCAN": 5.5, "HSE06": 5.6, "DD-PBE0": 5.6, "HISS": 5.5, "HSE06, relaxed": 5.6}, "range_in_decades": 0.2, "H's_rate_over_D's": 1.1}}}, {"hop": "H moves among the metals", "saddles_on_the_way": 1, "H_moves_Å": [2.65], "film's_change": {"furthest_move": "O by 0.96 Å", "move_over_0.5_Å": "5 O and 1 In", "bonds_broken": "2 In–O and 2 Zn–O", "bonds_made": "1 Zn–O"}, "saddle": {"its_unstable_mode_moves_most": "H", "hydrogen": [{"nearest_O_Å": 2.439, "its_metals": "In at 1.96 Å (4 O), Ga at 2.01 Å (4 O)", "Bader_charge_e": -0.49}], "atoms_within_3.5_Å_of_the_moving_H_xyz": "H 0.00 0.00 0.00; In 1.84 0.33 -0.60; Ga -1.98 -0.13 -0.30; O -1.75 -1.28 1.11; O -1.95 1.61 0.33; O 1.67 -1.64 -1.12; O 1.07 2.05 -1.32; In -0.12 -1.10 2.44; O -1.88 0.40 -2.15; O -0.15 0.95 2.78; In 0.06 3.03 0.28; O 2.93 0.23 1.21; O 1.09 -2.59 1.55; Zn -1.90 1.61 2.27; In -0.40 1.90 -2.78; Zn 1.86 1.31 2.57", "imaginary_wavenumber_cm⁻¹": 186}, "end": {"hydrogen_is": "H on metal", "hydrogen": [{"nearest_O_Å": 2.516, "its_metals": "In at 1.96 Å (5 O), In at 1.99 Å (4 O)", "Bader_charge_e": -0.49}]}, "end_over_the_start_eV": {"r²SCAN": 0.82, "HSE06": 0.74, "DD-PBE0": 0.74, "HISS": 0.7, "HSE06, relaxed": 0.74}, "barrier_eV": {"r²SCAN": 1.19, "HSE06": 1.09, "DD-PBE0": 1.09, "HISS": 1.02, "HSE06, relaxed": 1.09}, "barrier's_range_across_methods": {"eV": 0.17, "percent_of_their_mean": 15}, "zero-point_change_eV": 0.01, "rates": {"100 °C": {"prefactor_THz": 11.0, "log10_of_the_rate_per_second": {"r²SCAN": -3.0, "HSE06": -1.7, "DD-PBE0": -1.6, "HISS": -0.8, "HSE06, relaxed": -1.7}, "range_in_decades": 2.2, "H's_rate_over_D's": 1.5}, "250 °C": {"prefactor_THz": 12.0, "log10_of_the_rate_per_second": {"r²SCAN": 1.6, "HSE06": 2.5, "DD-PBE0": 2.6, "HISS": 3.2, "HSE06, relaxed": 2.5}, "range_in_decades": 1.6, "H's_rate_over_D's": 1.4}, "400 °C": {"prefactor_THz": 11.0, "log10_of_the_rate_per_second": {"r²SCAN": 4.2, "HSE06": 4.9, "DD-PBE0": 4.9, "HISS": 5.4, "HSE06, relaxed": 4.9}, "range_in_decades": 1.2, "H's_rate_over_D's": 1.3}}}]}], "note_on_the_runs": "A run of rough relaxations has up to four, with the time of all and the steps of the longest.", "run_times": ["rough r²SCAN relaxations of a search, in our DFT code, 9 runs (168 atoms): 401 to 513 s each on 8 vCPUs (AMD EPYC).", "rough r²SCAN bands, with their saddles and descents, in our DFT code, 9 runs (168 atoms): 203 to 2,833 s each on 8 vCPUs (AMD EPYC).", "r²SCAN saddle search and single point, in our DFT code, 3 runs (168 atoms): 279 to 555 s each on 8 vCPUs (AMD EPYC).", "single points in HSE06, DD-PBE0, HISS, with the search for lower states, in our DFT code, 4 runs (168 atoms): 41 to 112 s each on one H200.", "HSE06 saddle search and single point, in our DFT code, 2 runs (168 atoms): 28 to 39 s each on one H200.", "r²SCAN relaxation and single point, in our DFT code, 2 runs (168 atoms): 206 to 259 s each on 8 vCPUs (AMD EPYC).", "HSE06 relaxation and single point, in our DFT code, 2 runs (168 atoms): 21 to 29 s each on one H200.", "the whole cell's rough r²SCAN force constants, by finite differences, in our DFT code, 3 runs (168 atoms): 176 to 206 s each on one H200."]}